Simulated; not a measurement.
{"material": "P-4m2 Si₃Ge(112) [diamond structure (110)] on Pnma GdGaO₃(001)", "family": "junctions of semiconductors and insulators", "design": {"substrate": "GdGaO3", "film": "Si3Ge", "fit": 1}, "method": "One abrupt interface between two stoichiometric slabs in vacuum, at 0 K, with the film strained to the substrate. Indices are on the axes of each space group's standard setting. Each crystal was relaxed beforehand in r²SCAN+rVV10 in VASP. The learned potential PET-MAD ranked its faces and endings, and with D3 chose the arrangement, and but for magnetic metals and some other magnets set the film's thinning and inner displacements and each slab's far face, which DFT holds as they are. r²SCAN+rVV10 in our DFT code (PAW, 480 eV, dipole correction) relaxed up to 6 Å on each side of the interface, and the same atoms of each slab alone, for up to three pairs of endings. The values are those of the pair with the highest work of separation less the cost of its two cuts, which is the potential's less what the bare slabs gain in DFT. Band edges are those of the unstrained bulk crystals in HSE06, plus any spin–orbit shift from r²SCAN in VASP, lined up by the atoms' potentials in each slab's middle, and followed to the interface along any field there.", "check_against_measurements": {"summary": "The valence offsets were compared with published measurements on 103 pairs, whatever face was measured, and the conduction offsets on 40, many of them derived from measured gaps. They were 0.91 and 0.93 eV off (root mean square). Half of the valence offsets were within 0.38 eV, but 19 missed by over 1 eV, and the worst by 3.9 eV. Sorted afterwards, those with a face that is said to be made neutral by a partly filled plane, or with a warning of a field, did no better than predicting no change, and those with a gap of over 6 eV were about 1.2 eV off. The work and the dipole are unchecked. About a fifth of the library was added after this comparison: most of its magnets, ordered alloys and semimetals, every crystal of over 24 atoms, and those with Pr, Nd or a noble gas.", "properties": {"valence offset": {"bar": "missed, with a mean error in a change of 0.92 eV, against a bar of 0.35 and 1.76 for predicting no change", "least_change_taken_as_resolved": "0.95 eV"}, "conduction offset": {"bar": "missed, with a mean error in a change of 0.70 eV, against a bar of 0.35 and 1.42 for predicting no change", "least_change_taken_as_resolved": "0.95 eV"}}}, "known_limit": "Where our DFT code holds a lanthanide's 4f shell in the core, it uses pslibrary's PAW files with an added f projector. That projector was set by agreement with VASP, so a repeat in VASP isn't wholly independent.", "warnings": ["The 4f electrons of Gd are held in the core, as for a trivalent atom, by pslibrary's PAW files with an added f projector that was set by agreement with VASP.", "Si₃Ge is a small ordered cell, which stands for a crystal whose mixed atoms are usually disordered. Its gap and band edges may differ from a random one's by a few tenths of an eV.", "Nothing tests how far the two crystals would react in time, or whether this interface could be grown. Other faces, endings or oxygen contents can give very different values."], "caution": "Some of these results are doubtful; see the notes after them.", "substrate": {"formula": "GdGaO3", "space_group": "Pnma", "lattice_lengths_A": [5.528, 7.578, 5.285], "face": "(001)", "cells_in_the_ending": 1, "outer_planes_before_relaxing": "O₂, O at 0.5 Å, Gd₂Ga₂ at 1.0 Å, O at 1.6 Å", "on_the_relaxed_bare_face": "each element's outermost atom lies at a depth of 0.0 Å for O, 0.8 Å for Gd and 0.9 Å for Ga", "hse06_gap_eV": 5.82, "r2scan_rvv10_gap_without_spin_orbit_coupling_eV": 4.77, "spin_orbit_coupling_included": true, "bare_ionisation_energy_eV": 7.56, "bare_electron_affinity_eV": 1.74}, "film": {"formula": "Si3Ge", "space_group": "P-4m2", "lattice_lengths_A": [3.868, 3.868, 5.496], "face": "(112)", "cells_in_the_ending": 1, "outer_planes_before_relaxing": "Si₃Ge, Si₃Ge at 2.0 Å", "on_the_relaxed_bare_face": "each element's outermost atom lies at a depth of 0.0 Å for Ge and 0.3 Å for Si", "note": "The lattice lengths are the unstrained crystal's, and the bare levels the strained film's.", "hse06_gap_eV": 0.82, "r2scan_rvv10_gap_without_spin_orbit_coupling_eV": 0.47, "spin_orbit_coupling_included": true, "bare_ionisation_energy_eV": 5.21, "bare_electron_affinity_eV": 4.39}, "fit": "1 cell of Si₃Ge(112) on 1 of GdGaO₃(001), with [1-10] along [100], in 41.9 Å² and 122 atoms; the film is strained by +1.1% and −2.3% in the plane and +0.2% along its normal", "values": {"valence_offset_eV": 4.16, "conduction_offset_eV": -0.84, "work_of_separation_J_per_m2": 1.99, "shortest_distance_across_A": 1.77, "interface_dipole_eV": 1.8, "alignment": "straddling (type I), with the lower conduction edge in Si₃Ge and the higher valence edge in Si₃Ge"}, "standard_errors": {}, "definitions": {"valence_offset_eV": "The film's valence edge less the substrate's.", "conduction_offset_eV": "The film's conduction edge less the substrate's.", "work_of_separation_J_per_m2": "The energy to part the interface into two relaxed slabs, with the film still strained.", "shortest_distance_across_A": "The shortest distance between an atom of the substrate and one of the film.", "interface_dipole_eV": "How far joining raises the film's levels against the substrate's, from where a common vacuum level puts them."}, "search": ["the learned potential PET-MAD, with D3's dispersion, relaxed 32 placings, and has a work of separation of 2.02 J/m² for this one", "GdGaO₃ ends, before relaxing and in one cell of its face, in O₂, O at 0.5 Å, Gd₂Ga₂ at 1.0 Å, O at 1.6 Å", "Si₃Ge ends, before relaxing and in one cell of its face, in Si₃Ge, Si₃Ge at 2.0 Å", "Si₃Ge's indices are on its ordered cell's axes, and its (112) is the (110) face of its parent diamond structure", "the far face of Si₃Ge, away from the interface, is capped with hydrogen, which the count of atoms includes", "the potential has no spin, and was given Y in place of Gd"], "other_endings": [], "bonding": "shortest distance across 1.77 Å (Si–O, the film's atom first); contacts within 1.17 times their covalent radii and 0.7 Å of both atoms' shortest: Si–O 4.8 per nm² at 1.77 Å, Si–Gd 2.4 per nm² at 3.05 Å, Ge–Gd 2.4 per nm² at 3.09 Å", "structure": {"cell_A": [[5.528, 0.0, 0.0], [0.0, 7.578, 0.0], [0.0, 0.0, 56.0]], "symbols": "O O O Gd Ga Ga Gd O O O O O O Gd Ga Ga Gd O O O O O O Gd Ga Ga Gd O O O O O O Gd Ga Ga Gd O O O O O O Gd Ga Ga Gd O O O O O O Gd Ga Ga Gd O O O O O O Gd Ga Ga Gd O O O Si Ge Si Si Si Ge Si Si Si Ge Si Si Si Ge Si Si Si Ge Si Si Si Ge Si Si Si Ge Si Si Si Ge Si Si Si Ge Si Si Si Ge Si Si Si Ge Si Si Si Ge Si Si H H H H", "substrate_atoms": 70, "positions_from_the_learned_potential_A": [[1.83, 3.61, 7.09], [1.83, 0.18, 7.1], [0.12, 5.68, 7.51], [2.92, 1.9, 7.87], [0.16, 7.55, 8.0], [0.17, 3.82, 8.0], [2.43, 5.69, 7.9], [5.22, 1.9, 8.18], [3.9, 4.18, 8.95], [3.9, 7.19, 8.95], [1.07, 4.14, 9.66], [1.08, 7.22, 9.66], [2.54, 1.89, 10.01], [5.15, 5.68, 10.44], [2.78, 7.57, 10.56], [2.78, 3.8, 10.56], [0.34, 1.89, 10.67], [2.97, 5.68, 11.12], [4.41, 3.35, 11.61], [4.41, 0.44, 11.61], [1.66, 3.4, 12.15], [1.66, 0.39, 12.15], [0.17, 5.68, 12.67], [3.11, 1.89, 13.11], [0.0, 0.0, 13.2], [0.0, 3.79, 13.2], [2.42, 5.68, 13.28], [5.36, 1.89, 13.72], [3.87, 4.18, 14.24], [3.87, 7.19, 14.24], [1.11, 4.18, 14.79], [1.11, 7.19, 14.79], [2.6, 1.89, 15.31], [5.18, 5.68, 15.75], [2.76, 0.0, 15.84], [2.76, 3.79, 15.84], [0.35, 1.89, 15.93], [2.93, 5.68, 16.37], [4.42, 3.4, 16.89], [4.42, 0.39, 16.89], [1.66, 3.4, 17.43], [1.66, 0.39, 17.43], [0.17, 5.68, 17.95], [3.11, 1.89, 18.39], [0.0, 0.0, 18.48], [0.0, 3.79, 18.48], [2.42, 5.68, 18.57], [5.36, 1.89, 19.01], [3.84, 4.18, 19.48], [3.84, 7.19, 19.48], [1.14, 4.17, 20.11], [1.14, 7.2, 20.11], [2.57, 1.9, 20.68], [5.17, 5.68, 20.94], [2.8, 7.57, 21.12], [2.8, 3.8, 21.13], [0.32, 1.9, 21.16], [2.95, 5.69, 21.65], [4.57, 3.61, 21.95], [4.58, 0.18, 21.95], [1.9, 3.51, 22.98], [1.91, 0.28, 22.98], [0.32, 5.68, 23.21], [3.06, 1.9, 24.06], [0.06, 0.0, 23.55], [0.06, 3.79, 23.56], [2.65, 5.69, 23.84], [5.28, 1.89, 23.68], [4.09, 4.0, 24.87], [4.1, 7.36, 24.87], [2.18, 5.74, 47.68], [3.52, 3.81, 47.66], [3.52, 0.05, 47.65], [2.12, 1.91, 47.65], [4.91, 0.06, 45.76], [0.77, 5.71, 45.76], [0.77, 1.93, 45.73], [4.9, 3.8, 45.73], [2.14, 1.95, 43.82], [3.53, 0.03, 43.81], [3.54, 3.82, 43.8], [2.13, 5.69, 43.8], [4.9, 3.86, 41.88], [0.76, 1.93, 41.87], [0.78, 5.71, 41.87], [4.9, 7.57, 41.86], [2.13, 5.74, 39.94], [3.52, 3.81, 39.93], [3.55, 0.02, 39.93], [2.14, 1.88, 39.92], [4.9, 0.05, 38.0], [0.76, 5.7, 37.99], [0.78, 1.91, 37.99], [4.9, 3.77, 37.98], [2.13, 1.93, 36.06], [3.52, 0.0, 36.05], [3.55, 3.79, 36.05], [2.14, 5.65, 36.04], [4.9, 3.82, 34.12], [0.76, 1.89, 34.11], [0.78, 5.68, 34.11], [4.9, 7.54, 34.1], [2.13, 5.71, 32.18], [3.52, 3.78, 32.16], [3.55, 7.56, 32.17], [2.14, 1.84, 32.15], [4.9, 0.02, 30.23], [0.76, 5.68, 30.23], [0.77, 1.88, 30.24], [4.9, 3.75, 30.2], [2.08, 1.91, 28.3], [3.52, 0.01, 28.28], [3.52, 3.77, 28.28], [2.15, 5.65, 28.29], [4.96, 3.85, 26.39], [0.9, 1.91, 26.23], [0.91, 5.67, 26.33], [4.99, 7.51, 26.37], [1.3, 5.75, 48.9], [4.42, 3.78, 48.91], [4.37, 0.09, 48.88], [1.26, 1.91, 48.87]], "relaxed_positions_A": [[1.83, 3.61, 7.09], [1.83, 0.18, 7.1], [0.12, 5.68, 7.51], [2.92, 1.9, 7.87], [0.16, 7.55, 8.0], [0.17, 3.82, 8.0], [2.43, 5.69, 7.9], [5.22, 1.9, 8.18], [3.9, 4.18, 8.95], [3.9, 7.19, 8.95], [1.07, 4.14, 9.66], [1.08, 7.22, 9.66], [2.54, 1.89, 10.01], [5.15, 5.68, 10.44], [2.78, 7.57, 10.56], [2.78, 3.8, 10.56], [0.34, 1.89, 10.67], [2.97, 5.68, 11.12], [4.41, 3.35, 11.61], [4.41, 0.44, 11.61], [1.66, 3.4, 12.15], [1.66, 0.39, 12.15], [0.17, 5.68, 12.67], [3.11, 1.89, 13.11], [0.0, 0.0, 13.2], [0.0, 3.79, 13.2], [2.42, 5.68, 13.28], [5.36, 1.89, 13.72], [3.87, 4.18, 14.24], [3.87, 7.19, 14.24], [1.11, 4.18, 14.79], [1.11, 7.19, 14.79], [2.6, 1.89, 15.31], [5.18, 5.68, 15.75], [2.76, 0.0, 15.84], [2.76, 3.79, 15.84], [0.35, 1.89, 15.93], [2.93, 5.68, 16.37], [4.42, 3.4, 16.89], [4.42, 0.39, 16.89], [1.66, 3.4, 17.43], [1.66, 0.39, 17.43], [0.17, 5.68, 17.95], [3.11, 1.89, 18.39], [0.0, 0.0, 18.48], [0.0, 3.79, 18.48], [2.42, 5.68, 18.57], [5.36, 1.89, 19.01], [3.86, 4.16, 19.47], [3.86, 7.2, 19.47], [1.14, 4.14, 20.08], [1.15, 7.23, 20.08], [2.6, 1.89, 20.68], [5.18, 5.68, 20.96], [2.8, 7.58, 21.12], [2.8, 3.79, 21.13], [0.34, 1.9, 21.22], [2.91, 5.68, 21.59], [4.55, 3.63, 21.99], [4.55, 0.17, 21.98], [1.86, 3.5, 22.93], [1.86, 0.29, 22.93], [0.3, 5.68, 23.23], [3.04, 1.9, 24.06], [0.04, -0.01, 23.58], [0.04, 3.8, 23.6], [2.67, 5.68, 23.85], [5.29, 1.9, 23.68], [4.07, 3.99, 24.89], [4.09, 7.38, 24.89], [2.17, 5.75, 47.71], [3.51, 3.81, 47.69], [3.51, 0.06, 47.68], [2.11, 1.91, 47.67], [4.9, 0.06, 45.79], [0.76, 5.72, 45.78], [0.76, 1.94, 45.76], [4.89, 3.8, 45.75], [2.13, 1.96, 43.85], [3.52, 0.03, 43.84], [3.53, 3.83, 43.83], [2.13, 5.69, 43.82], [4.89, 3.86, 41.91], [0.75, 1.93, 41.9], [0.78, 5.72, 41.9], [4.89, 7.58, 41.89], [2.13, 5.75, 39.97], [3.51, 3.82, 39.96], [3.54, 0.03, 39.96], [2.13, 1.89, 39.95], [4.89, 0.06, 38.03], [0.75, 5.7, 38.01], [0.78, 1.91, 38.02], [4.89, 3.77, 38.0], [2.13, 1.94, 36.08], [3.51, 0.01, 36.07], [3.54, 3.8, 36.07], [2.13, 5.66, 36.06], [4.89, 3.83, 34.14], [0.75, 1.9, 34.13], [0.78, 5.68, 34.13], [4.89, 7.54, 34.12], [2.13, 5.71, 32.2], [3.51, 3.78, 32.19], [3.54, 7.57, 32.19], [2.13, 1.85, 32.18], [4.89, 0.02, 30.25], [0.76, 5.68, 30.25], [0.76, 1.89, 30.27], [4.89, 3.76, 30.23], [2.08, 1.91, 28.33], [3.51, 0.01, 28.29], [3.51, 3.77, 28.3], [2.14, 5.66, 28.31], [4.94, 3.85, 26.42], [0.87, 1.9, 26.26], [0.9, 5.66, 26.33], [4.99, 7.51, 26.41], [1.29, 5.75, 48.92], [4.41, 3.79, 48.93], [4.36, 0.1, 48.91], [1.25, 1.91, 48.89]], "largest_force_eV_per_A": 0.016}, "notes_on_the_results": {"warnings": ["Alone, the slab of Si₃Ge has states deep in its gap, as a face that isn't fully reconstructed does. Its bare levels, the dipole and the work may therefore be far from a real surface's, and so may the line-up where the crystals hardly bond."]}, "run_times": ["structure search with the learned potential PET-MAD and D3 (122 atoms): 294 s on 16 vCPUs (AMD EPYC).", "r²SCAN+rVV10 potentials and edges of a bulk crystal in our DFT code (20 atoms): 6 s on 16 vCPUs (AMD EPYC).", "HSE06 band edges of a bulk crystal in our DFT code (20 atoms): 21 s on 60 vCPUs (AMD EPYC).", "r²SCAN+rVV10 potentials and edges of a bulk crystal in our DFT code (4 atoms): 4 s on 16 vCPUs (AMD EPYC).", "HSE06 band edges of a bulk crystal in our DFT code (4 atoms): 7 s on 16 vCPUs (AMD EPYC).", "r²SCAN+rVV10 relaxation of a slab in our DFT code, 2 runs (70 to 122 atoms): 155 to 831 s each on 16 vCPUs (AMD EPYC).", "r²SCAN+rVV10 single point of a slab in our DFT code, 2 runs (70 to 122 atoms): 104 to 729 s each on 16 vCPUs (AMD EPYC).", "r²SCAN+rVV10 relaxation of a slab in our DFT code (52 atoms): 106 s on 16 vCPUs (AMD EPYC).", "r²SCAN+rVV10 single point of a slab in our DFT code (52 atoms): 25 s on 16 vCPUs (AMD EPYC)."]}